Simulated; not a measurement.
{"formula": "Ni12ZnIn3", "space_group": "P4/mmm", "property": "magnetocrystalline anisotropy and orbital moments", "method": {"name": "r²SCAN with spin–orbit coupling, in the projected form, by second variation, summed by tetrahedra, without the spins' canting", "program": "dft", "known_error": "On 20 ferromagnetic metals in our tests, given their measured structures and orders, it had the measured easy direction for 16 and the anisotropy constant within a factor of two for 10, but another order can reverse its sign. r²SCAN has no unique form for spins that can tilt. On 60 random magnets with small cells, in the DFT code but with smearing, older PAW data and coarser k-meshes, the spin–orbit part in its multicollinear form, which we trust less, differed from the projected form's by a median of 21%, and had the other sign for 6."}, "notes": ["The anisotropy field is 2K/M, the magnetic hardness is √(K/μ₀M²), and the bound on the energy product is for a coercivity as large as that field.", "The anisotropy is for 0 K, and includes the dipolar energy. We haven't tested the orbital moments against measurements.", "An element's sites are numbered as they come in the structure.", "The remaining notes are on the crystal's structure and ground state.", "r²SCAN can give a metal moments that are too large, or that the real one lacks, and can choose the wrong order."], "values": {"anisotropy_constant_MJ_per_m3": 0.079, "anisotropy_energy_meV_per_magnetic_atom": 0.0081, "easy_axis": "c", "direction_is_clear_of_the_k_point_error": true, "anisotropy_field_T": 0.75, "magnetic_hardness_parameter": 1.19, "bound_on_the_energy_product_kJ_per_m3": 14, "spin_magnetisation_T": 0.27, "orbital_moments_μB": {"spins along c": {"Ni1": 0.047, "Ni2": 0.021, "Ni3": 0.022, "Ni4": 0.028, "Ni5": 0.028}, "spins along a": {"Ni1": 0.04, "Ni2": 0.028, "Ni3": 0.025, "Ni4": 0.027, "Ni5": 0.026}}}, "structure": {"cell": {"a": 3.672, "c": 14.534}, "sites": [["Ni", "1a", 0, 0, 0], ["Ni", "1b", 0, 0, 0.5], ["Ni", "2g", 0, 0, 0.2446], ["Ni", "4i", 0, 0.5, 0.114], ["Ni", "4i", 0, 0.5, 0.3715], ["Zn", "1c", 0.5, 0.5, 0], ["In", "1d", 0.5, 0.5, 0.5], ["In", "2h", 0.5, 0.5, 0.2423]], "relaxed_in": "r²SCAN", "starting_structure": "a guess, made by putting other elements into a known structure and scaling its cell"}, "ground_state": {"method": "r²SCAN", "program": "dft", "energy_above_hull_meV_per_atom": 62, "magnetic_order": "ferromagnetic"}, "notes_on_the_results": {"notes": ["Spin–orbit coupling is added to the collinear state by second variation. In r²SCAN the spin moments within atomic spheres are Ni1 0.58, Ni2 0.40, Ni3 0.38, Ni4 0.45, Ni5 0.41 μB.", "The easy axis is c. Spins at right angles to it, along a, cost 0.0081 meV per magnetic atom more, so K = 0.079 MJ/m³, to within about 0.030 from the k-points and how they are summed.", "In meV per magnetic atom, the energy along a less that along c is made of +0.0090 from spin–orbit coupling in second variation with smearing, −0.0009 from removing the smearing and +0.0000 from the dipolar fields between the atoms (without a sample's shape). Half the change in each element's spin–orbit energy is Ni +0.0072, Zn +0.0000, In +0.0016. That splits what two elements cause together equally between them, and would add up to the first part if second order were exact.", "Orbital moments are means over a site's atoms, projected on orthogonalised (Löwdin) atomic orbitals, in second variation, and positive where parallel to the atom's spin.", "The dipolar part is summed over the spin density of the run without spin–orbit coupling. It leaves out each atom's field on itself, taking an atom to be all the points that lie nearest to it.", "In its projected form, r²SCAN sees the spin density only along the direction that is being tested, so a tilt of the spins away from that direction has no exchange field. Symmetry lets the spins cant when they lie along some of these directions. The projected form leaves out the energy of that canting, which can exceed the whole anisotropy, and reverse its sign.", "The finest k-mesh has 1,600 points. The directions' energies are summed on it by tetrahedra, which have no smearing but converge more slowly with the k-mesh. The density, the spin and orbital moments and the elements' shares have a Gaussian smearing of 0.1 eV. The PAW data and the cutoff, of 528 eV, are the defaults of the DFT code."]}, "run_times": {"this_property": ["r²SCAN single point (16 atoms, 200 k-points, spin-polarised): 23 s on 8 vCPUs (Intel Xeon).", "NumPy and SciPy, dipolar sum over the spin density: 7 s on 8 vCPUs (Intel Xeon).", "r²SCAN single point with force-theorem magnetic anisotropy, continued from the converged state (16 atoms, 200 k-points, 1,600-point k-mesh for the non-self-consistent bands, spin-polarised): 4.1 min on 8 vCPUs (Intel Xeon).", "Together these used 37 vCPU-minutes."]}}